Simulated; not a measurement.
{"reaction": "AlF3 + SiH2Cl2 → Al(SiHCl2)F2 + HF", "what": "Silylation in the gas: the SiHCl2 of SiH2Cl2 takes the place of F on Al, and that leaves with its H.", "about": "One reaction of two uncharged molecules in the gas. The first is a precursor for atomic layer or chemical vapour deposition, a fragment of one or the product of its earlier exchanges, and the other a co-reactant, etchant, by-product or radical that it may meet. Such reactions run where doses overlap, and are only analogues of those on a surface. The reaction was listed by rule, so the same pair may react faster in another way, and its molecules may never have been made. Each is taken as a monomer, though some, such as BH3 and many of Al's, dimerise. Formulas show which atoms are joined, and no multiple bonds.", "method": {"program": "PySCF 2.15.1, in Gaussian basis sets with density fitting. Elements beyond Kr have scalar-relativistic core potentials, and lighter ones no relativity.", "search": "The learned potential OrbMol-v2 searched each molecule's shapes, conformers and spins. It sought the path from random guesses with the bonds half made, and by drawing the free molecules together, and followed each saddle down on both sides. Isomers of one complex are taken to interconvert freely.", "structures": "The lowest few forms of each molecule and the lowest path's saddles were relaxed in ωB97X-D3(BJ), in def2-TZVP with def2-SVP on C and H. So were that path's intermediates, and the reactants' complex and the deepest one where the potential binds them by over 34 kJ/mol, in one whole spin. That functional also gave the harmonic vibrations (by finite differences), the dipoles, the Mayer bond orders and the Hirshfeld charges, whose free atoms are spherical, spin-restricted Hartree–Fock ones.", "energies": "Single points on those structures in def2-TZVPD, with no counterpoise correction. ωB97M-V is the main method, and each molecule has the spin that is lowest in it. Open shells are unrestricted, and so is a singlet saddle, pair's complex or molecule with a partly filled d shell, where ωB97X-D3(BJ) finds that lower. Those states were tested for stability only in that functional, from which the others start. The d⁰ molecules of Cr, Ru and Os were tested too, unless a doubt says otherwise, but are taken as open shells only where all four functionals prefer that by 8 kJ/mol or more, since exact exchange favours it. Other singlet molecules are restricted and untested. r²SCAN has no exact exchange, and usually puts barriers too low. Spin–orbit coupling is left out, but for the levels of free O, OH and halogen atoms, which are from separate first-order PBE0 runs in our DFT code.", "CCSD(T)": "On restricted Hartree–Fock orbitals with a frozen core, in def2-TZVPP, plus MP2's change on going to def2-QZVPP. It isn't extrapolated to a complete basis. Transition metals' outer s and p shells, and the d shells of Ga to Br and In to I, are correlated in these valence bases with no counterpoise correction, which overbinds their saddles and complexes (by up to 26 kJ/mol, or 39%, in a few tests in MP2).", "thermal_terms": "Ideal gases at 1 bar, of rigid rotors with unscaled harmonic vibrations, each in one conformer. The entropy of modes under about 100 cm⁻¹ is damped by Grimme's formula. All the methods share these terms.", "rates": "Transition-state theory from the free reactants over each saddle, with Eckart's tunnelling. That is in series with their meeting, as hard spheres 5 Å across, and with the products' parting, by detailed balance with such a meeting (or for a single product, with its falling apart at kT/h). They're forward rates, in the limit of high pressure, with any complex in a steady state. An error of 10 kJ/mol changes one eightfold at 300 °C. The shared entropies' error can be tenfold too, and isn't in the spread."}, "known_errors": ["Against measurements on small molecules, ωB97M-V missed three of our five marks. Its reaction enthalpies are off by 7 kJ/mol on average (8%) in 27 cases with no transition metal, which passed, and by 20 (24%) in 14 with one, which missed. Its 16 rates of abstraction are off threefold on average, which passed. Its 12 other rates are off twentyfold, and their changes between like cases by 106%, which missed. The worst are its only two of transition metals: Ti(NMe2)4 with NH3 is ten million times too slow, for no known reason, and Fe(CO)4 with H2, which changes spin, 20,000 times too fast. Its 20 activation energies are off by 7 kJ/mol (42%), which missed. In that order CCSD(T), which lacks that Ti case, is off by 6%, 16%, elevenfold, eightfold and 21%. Four more cases have no calculated rate. Nearly all the rates are of silanes and germanes, and none is of Mo, W, Ru, Rh or Ir, nor of an exchange between centres, a silylation, an addition to an oxo or a transfer of O.", "In 47 random cases with a rate, most of them small, a separate search from other random starts gave one over ten times higher in 1 (2%), by 300,000 times, and over ten times lower in 2.", "DFT refines only the potential's lowest saddle for a stage, unless that fails. "], "molecules": {"AlF3": {"spin": "singlet", "reacting_bonds": ["Al–F 1.64 Å, order 1.15"], "charges_e": ["Al +0.86"], "dipole_D": 0.0, "symmetry_number": 6}, "SiH2Cl2": {"spin": "singlet", "reacting_bonds": ["H–Si 1.47 Å, order 0.94"], "dipole_D": 1.23, "symmetry_number": 2}, "Al(SiHCl2)F2": {"spin": "singlet", "reacting_bonds": ["Al–Si 2.42 Å, order 0.89"], "charges_e": ["Al +0.64"], "dipole_D": 1.25, "symmetry_number": 1}, "HF": {"spin": "singlet", "reacting_bonds": ["H–F 0.93 Å, order 0.97"], "dipole_D": 1.9, "symmetry_number": 1}}, "reaction_enthalpy_at_298_K_kJ_mol": {"ωB97M-V": 176.6, "PW6B95-D3(BJ)": 167.9, "PBE0-D3(BJ)": 155.8, "r²SCAN-D4": 175.9, "CCSD(T)": 178.2, "range": "22.4 kJ/mol, 13% of their mean size", "signs": "agree"}, "of_which_zero_point_kJ_mol": -2.1, "reaction_entropy_at_298_K_J_mol_K": 1.5, "ωB97M-V_reaction_free_energy_at_1_bar_kJ_mol": {"100 °C": 176.8, "200 °C": 177.5, "300 °C": 178.2, "400 °C": 179.0}, "paths": [{"whole_spin": "singlet", "tries": 216, "path": "The lowest found. A lower one may exist.", "stages": [{"saddle_between": "the reactants' complex and the products' complex, by descents in DFT", "imaginary_mode_cm-1": "263i", "enthalpy_over_the_free_reactants_at_298_K_kJ_mol": {"ωB97M-V": 168.5, "PW6B95-D3(BJ)": 159.0, "PBE0-D3(BJ)": 147.6, "r²SCAN-D4": 152.1, "CCSD(T)": 180.6, "range": "33.0 kJ/mol, 20% of their mean size", "signs": "agree"}, "of_which_zero_point_kJ_mol": -0.7, "entropy_at_298_K_J_mol_K": -146.9, "parting": ["Al–F 1.93 Å, order 0.48", "H–Si 2.15 Å, order 0.26"], "forming": ["Al–Si 2.53 Å, order 0.54", "H–F 1.03 Å, order 0.66"], "other_bonds_between_the_two": ["Al–Cl 2.51 Å, order 0.38"], "charge_on_the_first_reactants_atoms_e": -0.18, "structure_Å": "Al 0.00 0.00 0.00; F 1.46 0.49 -0.58; F 0.26 -1.90 0.16; F -1.43 0.07 -0.81; Cl -1.89 -0.37 3.54; Si -0.17 0.01 2.52; H 0.17 -1.60 1.14; H 0.90 0.24 3.52; Cl -0.40 1.92 1.57"}], "lowest_complexes_found": [{"what": "the reactants' complex", "enthalpy_over_the_free_reactants_at_298_K_kJ_mol": {"ωB97M-V": -59.0, "PW6B95-D3(BJ)": -60.4, "PBE0-D3(BJ)": -58.6, "r²SCAN-D4": -61.3, "range": "2.7 kJ/mol, 5% of their mean size", "signs": "agree"}, "entropy_at_298_K_J_mol_K": -146.4, "parting": ["Al–F 1.67 Å, order 0.97", "H–Si 1.46 Å, order 0.95"], "forming": ["Al–Si 3.34 Å, order 0.00", "H–F 2.61 Å, order 0.00"], "other_bonds_between_the_two": ["Al–Cl 2.38 Å, order 0.48"], "charge_on_the_first_reactants_atoms_e": -0.26}]}], "rates": {"°C": [100, 200, 300, 400], "log10_rate_constant_cm3_per_molecule_and_s": {"ωB97M-V": [-37.8, -32.6, -29.3, -26.9], "PW6B95-D3(BJ)": [-36.4, -31.6, -28.4, -26.1], "PBE0-D3(BJ)": [-34.8, -30.3, -27.4, -25.3], "r²SCAN-D4": [-35.5, -30.8, -27.8, -25.6], "CCSD(T)": [-39.4, -34.0, -30.4, -27.8], "range": [4.6, 3.7, 3.0, 2.5]}, "ωB97M-V_log10_chance_per_collision": [-28.3, -23.2, -19.9, -17.5], "ωB97M-V_limited_at_300_°C_by": "a saddle", "ωB97M-V_tunnelling_factor_at_the_highest_saddle": [1.0, 1.0, 1.0, 1.0]}, "run_times": ["search over shapes, conformers and spins, with the learned potential OrbMol-v2, 4 runs (2 to 7 atoms): 12 to 17 s each on 4 vCPUs (AMD EPYC, Intel Xeon).", "ωB97X-D3(BJ) relaxations and vibrations, and single points in four functionals, in PySCF, 3 runs (2 to 5 atoms): 10 to 66 s each on 4 vCPUs (AMD EPYC).", "ωB97X-D3(BJ) relaxations and vibrations, and single points in four functionals, in PySCF (7 atoms): 188 s on 8 vCPUs (AMD EPYC).", "search for a reaction's path, with the learned potential OrbMol-v2, 2 runs (9 atoms): 170 to 425 s each on 16 vCPUs (AMD EPYC).", "ωB97X-D3(BJ) saddle search and vibrations, and single points in four functionals, in PySCF (9 atoms): 1,013 s on 8 vCPUs (AMD EPYC).", "ωB97X-D3(BJ) relaxation of a complex, its vibrations, and single points in four functionals, in PySCF (9 atoms): 558 s on 8 vCPUs (AMD EPYC).", "CCSD(T) in a triple-zeta basis, and MP2 in that and a quadruple-zeta one, in PySCF (9 atoms): 681 s on 16 vCPUs (AMD EPYC).", "CCSD(T) in a triple-zeta basis, and MP2 in that and a quadruple-zeta one, in PySCF, 3 runs (2 to 5 atoms): 4 to 63 s each on 4 vCPUs (AMD EPYC).", "CCSD(T) in a triple-zeta basis, and MP2 in that and a quadruple-zeta one, in PySCF (7 atoms): 273 s on 8 vCPUs (AMD EPYC)."]}